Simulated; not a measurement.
{"formula": "SrB2Se4", "space_group": "P2_1/c", "property": "effective masses", "method": {"name": "r²SCAN without spin–orbit coupling or phonons, as the bare bands' conductivity masses, averaged over each edge's carriers at 300 K", "program": "The DFT code and BoltzTraP2 26.3.1", "known_error": "In our tests against HSE06 with spin–orbit coupling, r²SCAN's mean masses were 8% off for the electrons of 12 semiconductors and 13% off for the holes of nine, which were mostly too light."}, "notes": ["A carrier's mass is the harmonic mean over directions.", "The distance to the next band is the least at one k-point, among the states within 0.1 eV of the edge.", "The remaining notes are on the crystal's structure and ground state.", "The gap in r²SCAN is typically 20 to 30% too narrow, by our tests."], "caution": "The crystal's structure or ground state is in some doubt; see the notes after the results.", "structure": {"cell": {"a": 6.808, "b": 15.038, "c": 6.51, "beta": 109.96}, "sites": [["Sr", "4e", 0.1873, 0.1034, 0.2906], ["B", "4e", 0.2711, 0.7269, 0.8295], ["B", "4e", 0.4672, 0.5834, 0.5771], ["Se", "4e", 0.0793, 0.7396, 0.0142], ["Se", "4e", 0.2601, 0.006, 0.8588], ["Se", "4e", 0.3751, 0.5973, 0.8446], ["Se", "4e", 0.4646, 0.197, 0.0496]], "relaxed_in": "r²SCAN", "starting_structure": "a guess, made by putting other elements into another crystal's structure, and relaxing or resizing it with learned potentials"}, "values": {"electron_mass_mₑ": 2.5, "electron_masses_by_direction_mₑ": {"at 7° from the normal to the ab plane": 2.1, "along b": 2.2, "at 7° from a": 3.3}, "electron_density_of_states_mass_mₑ": 3.4, "effective_density_of_conduction_states_at_300_K_per_cm3": 1.6e+20, "conduction_bottom_at": "Γ", "distance_to_the_next_conduction_band_eV": 0.0, "hole_mass_mₑ": 1.4, "hole_masses_by_direction_mₑ": {"at 6° from c": 0.52, "at 6° from the normal to the bc plane": 6.3, "along b": 8.3}, "hole_density_of_states_mass_mₑ": 2.3, "effective_density_of_valence_states_at_300_K_per_cm3": 8.7e+19, "valence_top_at": "Γ", "distance_to_the_next_valence_band_eV": 0.0}, "ground_state": {"method": "r²SCAN", "program": "dft", "energy_above_hull_meV_per_atom": 20, "magnetic_order": "none"}, "notes_on_the_results": {"notes": ["The remaining notes are on the crystal's structure and ground state.", "Another structure of this formula, one from our own calculations in space group Cccm, lies 11 meV per atom below the crystal."]}, "run_times": {"this_property": ["r²SCAN single point with band energies, 6 runs (28 atoms, 18 k-points): from 22 s (bands at 45 k-points) to 94 s (bands at 320 k-points) on 16 vCPUs (AMD EPYC), summing to 5.5 min.", "BoltzTraP2, band interpolation and Boltzmann transport (28 atoms, 8 bands, 532 irreducible k-points): 14 s on 4 vCPUs (AMD EPYC).", "Together these used 89 vCPU-minutes."]}}